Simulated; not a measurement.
{"material": "P6₃/mmc Ti₂AlN(0001) on P-3m1 Pd₃P₂S₈(0001)", "family": "metals on semiconductors and insulators", "design": {"substrate": "Pd3P2S8", "film": "Ti2AlN", "fit": 1}, "method": "One abrupt interface between two stoichiometric slabs in vacuum, at 0 K, with the film strained to the substrate. Each crystal was relaxed beforehand in r²SCAN+rVV10 in VASP. The learned potential PET-MAD ranked its faces and endings, and with D3 chose the arrangement, and but for a ferromagnet set the film's thinning and inner displacements and each slab's far face, which DFT holds as they are. r²SCAN+rVV10 in our DFT code (PAW, 480 eV, dipole correction) relaxed up to 6 Å on each side of the interface, and the same atoms of each slab alone, for up to three pairs of endings. The values are those of the pair with the highest work of separation less what its two cuts cost in the potential. Band edges are those of the unstrained bulk crystals in HSE06, plus any spin–orbit shift from r²SCAN in VASP, lined up by the atoms' potentials in each slab's middle, and followed to the interface along any field there.", "check_against_measurements": {"summary": "The barriers were compared with published measurements on 249 pairs, whatever face was measured and with a pair's two barriers related by its measured gap, and were 0.45 eV off for electrons and 0.53 for holes (root mean square), with the largest misses on wide gaps. Their differences between two substrates under one metal beat predicting none, though for electrons only narrowly without the gaps of over 5 eV, but those between two metals on one substrate didn't: they were 0.44 eV off against 0.38, though 70% of those measured at 0.2 eV or more had the right sign. The works were compared with those of 62 pairs, mostly from liquid drops on ceramics or glass and then raised by 28% (the median by which the solid metals' calculated surface energies exceed their liquids' measured surface tensions), and were 0.76 J/m² too high on average, most of all on nitrides, SiC and diamond, and their differences were worse than predicting none (1.04 against 0.54 J/m²). The dipole is unchecked. Where two metals' barriers were calculated to differ by 0.65 eV or more, the measured difference was typically a third of that, so a ranking of metals is the calculation's, and may not hold in real contacts. The 25 electron barriers that were calculated at 0.6 eV or less, with 1.5 eV or more for holes, were 0.5 eV too low on average. About a fifth of the library was added after this comparison: most of its magnets, ordered alloys and semimetals, every crystal of over 24 atoms, and those with Pr, Nd or a noble gas. Eleven electron barriers with those metals, seven of them Cr's, were then 0.77 eV off, or 0.43 without Cr on BN, which was 2.2 eV too low. Three more were stopped unfinished.", "properties": {"electron barrier": {"bar": "missed, with an error in a change of substrate of 0.63 eV, against a bar of 0.40 and 1.31 for predicting no change", "least_change_taken_as_resolved": "0.65 eV"}, "hole barrier": {"bar": "missed, with an error in a change of substrate of 0.80 eV, against a bar of 0.40 and 1.71 for predicting no change", "least_change_taken_as_resolved": "0.8 eV"}}, "failed": {"a barrier's change between two metals on one substrate": "an error of 0.44 eV, against a bar of 0.40 and 0.38 for predicting no change", "work of separation": "an error in a change of 1.04 J/m², against a bar of 0.45 and 0.54 for predicting no change"}}, "warnings": ["Nothing tests whether the two crystals would react, or whether this interface could be grown. Other faces, endings or oxygen contents can give very different values."], "caution": "Some of these results are doubtful; see the notes after them.", "substrate": {"formula": "Pd3P2S8", "space_group": "P-3m1", "lattice_lengths_A": [6.863, 6.863, 7.261], "face": "(0001)", "cells_in_the_ending": 1, "outer_planes_before_relaxing": "S, P at 1.9 Å, S₃ at 3.0 Å", "hse06_gap_eV": 2.52, "spin_orbit_coupling_included": true, "bare_ionisation_energy_eV": 7.01, "bare_electron_affinity_eV": 4.49}, "film": {"formula": "Ti2AlN", "space_group": "P6_3/mmc", "lattice_lengths_A": [2.975, 2.975, 13.605], "face": "(0001)", "cells_in_the_ending": 1, "outer_planes_before_relaxing": "Ti, N at 1.2 Å, Ti at 2.3 Å", "bare_work_function_eV": 4.87}, "fit": "16 cells of Ti₂AlN(0001) on 3 of Pd₃P₂S₈(0001), with [2-1-10] along [1-100], in 122.4 Å² and 245 atoms; the film is strained by −0.1% and −0.1% in the plane and +0.1% along its normal", "values": {"electron_barrier_eV": 0.99, "hole_barrier_eV": 1.53, "work_of_separation_J_per_m2": 1.85, "shortest_distance_across_A": 2.28, "interface_dipole_eV": -0.62}, "standard_errors": {}, "definitions": {"electron_barrier_eV": "The substrate's conduction edge less the Fermi level.", "hole_barrier_eV": "The Fermi level less the substrate's valence edge.", "work_of_separation_J_per_m2": "The energy to part the interface into two relaxed slabs, with the film still strained.", "shortest_distance_across_A": "The shortest distance between an atom of the substrate and one of the film.", "interface_dipole_eV": "How far joining raises the film's levels against the substrate's, from where a common vacuum level puts them."}, "search": ["the learned potential PET-MAD, with D3's dispersion, relaxed 32 placings of 2 pairs of endings, and has a work of separation of 1.68 J/m² for this one", "Pd₃P₂S₈ ends, before relaxing and in one cell of its face, in S, P at 1.9 Å, S₃ at 3.0 Å", "Ti₂AlN ends, before relaxing and in one cell of its face, in Ti, N at 1.2 Å, Ti at 2.3 Å"], "other_endings": ["in the same DFT with Ti₂AlN ending in Al, Ti at 2.2 Å, which ranks 0.75 J/m² behind: electron barrier 1.09 eV, hole barrier 1.43 eV, dipole −1.54 eV and work of separation 1.09 J/m²"], "bonding": "shortest distance across 2.28 Å (Ti–S, the film's atom first); contacts within 1.17 times their covalent radii and 0.7 Å of both atoms' shortest: Ti–S 7.4 per nm² at 2.28–2.55 Å, Ti–P 3.3 per nm² at 2.35–2.82 Å", "structure": {"cell_A": [[0.0, 11.887, 0.0], [-10.295, -5.944, 0.0], [0.0, 0.0, 50.4]], "symbols": "S P S S S Pd Pd Pd S S S P S S P S S S Pd Pd Pd S S S P S S P S S S Pd Pd Pd S S S P S S P S S S Pd Pd Pd S S S P S S P S S S Pd Pd Pd S S S P S S P S S S Pd Pd Pd S S S P S S P S S S Pd Pd Pd S S S P S S P S S S Pd Pd Pd S S S P S S P S S S Pd Pd Pd S S S P S Al Ti N Ti Al Ti N Ti Al Ti N Ti Al Ti N Ti Al Ti N Ti Al Ti N Ti Al Ti N Ti Al Ti N Ti Al Ti N Ti Al Ti N Ti Al Ti N Ti Al Ti N Ti Al Ti N Ti Al Ti N Ti Al Ti N Ti Al Ti N Ti Al Ti N Ti Al Ti N Ti Al Ti N Ti Al Ti N Ti Al Ti N Ti Al Ti N Ti Al Ti N Ti Al Ti N Ti Al Ti N Ti Al Ti N Ti Al Ti N Ti Al Ti N Ti Al Ti N Ti Al Ti N Ti Al Ti N Ti Al Ti N Ti", "substrate_atoms": 117, "positions_from_the_learned_potential_A": [[-3.44, 1.98, 7.33], [-3.43, 1.99, 9.23], [-3.43, 3.82, 10.29], [-5.02, 1.07, 10.29], [-1.85, 1.07, 10.3], [-1.71, 2.98, 11.65], [-5.15, 2.98, 11.65], [-6.87, 5.94, 11.65], [-6.86, 2.13, 13.0], [-5.28, 4.88, 13.0], [-8.45, 4.88, 13.0], [-6.86, 3.96, 14.06], [-3.43, 1.98, 14.59], [-6.86, 3.96, 15.97], [-3.43, 1.98, 16.49], [-3.43, 3.81, 17.55], [-5.02, 1.07, 17.55], [-1.85, 1.07, 17.55], [-1.72, 2.97, 18.91], [-5.15, 2.97, 18.91], [-6.86, 5.94, 18.91], [-6.86, 2.13, 20.27], [-5.28, 4.88, 20.27], [-8.45, 4.88, 20.27], [-6.86, 3.96, 21.32], [-3.43, 1.98, 21.85], [-6.86, 3.96, 23.23], [-3.43, 1.98, 23.75], [-3.44, 3.81, 24.8], [-4.96, 1.0, 24.87], [-1.86, 1.0, 24.83], [-1.77, 2.92, 26.12], [-5.1, 2.92, 26.16], [-6.85, 6.0, 26.18], [-6.88, 1.99, 27.42], [-5.22, 4.89, 27.58], [-8.55, 4.92, 27.48], [-6.92, 3.9, 28.14], [-7.06, 3.74, 30.21], [-6.87, 7.92, 7.33], [-6.86, -3.96, 9.23], [-6.86, -2.13, 10.29], [-8.45, -4.87, 10.29], [-5.28, 7.01, 10.3], [-5.15, -2.97, 11.65], [-8.58, -2.97, 11.65], [-0.0, 5.94, 11.65], [-10.29, -3.81, 13.0], [-8.71, -1.06, 13.0], [-1.59, 4.88, 13.0], [-10.29, -1.98, 14.06], [-6.86, -3.96, 14.59], [-10.29, -1.98, 15.97], [-6.86, -3.96, 16.49], [-6.86, -2.13, 17.55], [-8.45, 7.01, 17.55], [-5.28, 7.01, 17.55], [-5.15, -2.97, 18.91], [-8.58, -2.97, 18.91], [-0.0, 5.94, 18.91], [-0.0, 2.13, 20.27], [-8.71, -1.07, 20.27], [-1.59, 4.88, 20.27], [-10.29, -1.98, 21.32], [-6.86, -3.96, 21.85], [-10.29, -1.98, 23.23], [-6.86, -3.96, 23.75], [-6.79, -2.13, 24.87], [-8.43, 7.01, 24.82], [-5.25, 7.06, 24.88], [-5.11, 8.93, 26.31], [-8.52, -2.99, 26.16], [-0.05, 6.01, 26.14], [-10.29, -3.94, 27.44], [-8.71, -1.0, 27.5], [-1.71, 4.92, 27.43], [-0.07, 3.92, 28.13], [-0.32, 3.79, 30.17], [-0.0, 7.92, 7.33], [-10.29, 1.99, 9.23], [-10.29, 3.82, 10.29], [-1.59, 7.01, 10.29], [-8.71, 1.07, 10.3], [-8.58, 2.98, 11.65], [-1.72, 8.92, 11.65], [-3.43, 0.0, 11.65], [-3.43, 8.07, 13.0], [-1.85, -1.06, 13.0], [-5.02, -1.06, 13.0], [-3.43, 9.91, 14.06], [-0.0, 7.92, 14.59], [-3.43, 9.91, 15.97], [-0.0, 7.92, 16.49], [-0.0, 9.76, 17.55], [-1.59, 7.01, 17.55], [-8.71, 1.07, 17.55], [-8.58, 2.97, 18.91], [-1.72, 8.92, 18.91], [-3.43, 0.0, 18.91], [-3.43, 8.07, 20.27], [-1.85, -1.07, 20.27], [-5.02, -1.07, 20.27], [-3.43, 9.91, 21.32], [-0.0, 7.92, 21.85], [-3.43, 9.91, 23.23], [-0.0, 7.92, 23.75], [-0.08, 9.76, 24.85], [-1.64, 7.09, 24.84], [-8.73, 1.05, 24.79], [-8.66, 2.94, 26.14], [-1.75, 8.94, 26.32], [-3.4, -0.05, 26.31], [-3.43, 8.09, 27.75], [-1.87, 10.79, 27.82], [-4.95, -1.07, 27.72], [-3.44, 9.88, 29.05], [-7.08, -2.3, 30.08], [-1.95, 3.74, 43.07], [-1.09, 2.25, 40.84], [-2.81, 2.25, 39.67], [-1.95, 3.73, 38.51], [-1.09, 2.25, 36.3], [-1.96, 3.73, 34.09], [-2.82, 2.25, 32.95], [-1.11, 2.21, 31.79], [-1.95, 6.71, 43.07], [-1.09, 5.22, 40.84], [-2.81, 5.22, 39.67], [-1.95, 6.7, 38.51], [-1.09, 5.22, 36.3], [-1.97, 6.73, 34.07], [-2.82, 5.22, 32.96], [-1.12, 5.27, 31.82], [-1.95, 9.68, 43.07], [-1.09, 8.19, 40.84], [-2.81, 8.19, 39.67], [-1.95, 9.68, 38.51], [-1.09, 8.19, 36.3], [-1.97, 9.68, 34.04], [-2.82, 8.2, 32.89], [-1.08, 8.18, 31.75], [-1.95, 0.77, 43.07], [-1.09, 11.16, 40.84], [-2.81, -0.72, 39.67], [-1.95, 0.76, 38.51], [-1.09, 11.16, 36.3], [-1.96, 0.74, 34.06], [-2.81, -0.73, 32.89], [-1.08, 11.17, 31.74], [-9.67, -0.72, 43.07], [-8.82, -2.21, 40.84], [-0.24, 3.73, 39.67], [-9.67, -0.73, 38.51], [-8.82, -2.21, 36.3], [-9.67, -0.72, 34.09], [-0.25, 3.73, 33.0], [-8.83, -2.23, 31.81], [-9.67, 2.25, 43.07], [-8.82, 0.76, 40.84], [-0.24, 6.7, 39.67], [-9.67, 2.25, 38.51], [-8.82, 0.76, 36.3], [-9.68, 2.25, 34.09], [-0.23, 6.72, 32.97], [-8.82, 0.79, 31.82], [-9.67, 5.22, 43.07], [-8.82, 3.73, 40.84], [-0.24, 9.68, 39.67], [-9.67, 5.22, 38.51], [-8.82, 3.73, 36.3], [-9.69, 5.21, 34.08], [-0.26, 9.68, 32.95], [-8.86, 3.73, 31.8], [-9.67, -3.69, 43.07], [-8.82, 6.7, 40.84], [-0.24, 0.76, 39.67], [-9.67, -3.7, 38.51], [-8.82, 6.7, 36.3], [-9.68, -3.71, 34.09], [-0.24, 0.75, 32.96], [-8.83, 6.67, 31.82], [-7.09, 0.77, 43.07], [-6.24, -0.73, 40.84], [-7.96, -0.72, 39.67], [-7.1, 0.76, 38.51], [-6.24, -0.73, 36.3], [-7.1, 0.75, 34.08], [-7.96, -0.73, 32.93], [-6.26, -0.73, 31.75], [-7.09, 3.74, 43.07], [-6.24, 2.25, 40.84], [-7.96, 2.25, 39.67], [-7.1, 3.73, 38.51], [-6.24, 2.25, 36.3], [-7.1, 3.73, 34.08], [-7.96, 2.24, 32.95], [-6.22, 2.2, 31.81], [-7.09, 6.71, 43.07], [-6.24, 5.22, 40.84], [-7.96, 5.22, 39.67], [-7.1, 6.7, 38.51], [-6.24, 5.22, 36.3], [-7.1, 6.71, 34.09], [-7.96, 5.22, 32.95], [-6.23, 5.26, 31.83], [-7.09, -2.21, 43.07], [-6.24, 8.19, 40.84], [-7.96, -3.7, 39.67], [-7.1, -2.21, 38.51], [-6.24, 8.19, 36.3], [-7.09, -2.21, 34.07], [-7.96, -3.7, 32.94], [-6.25, 8.17, 31.77], [-4.52, 2.25, 43.07], [-3.67, 0.76, 40.84], [-5.38, 0.76, 39.67], [-4.53, 2.25, 38.51], [-3.67, 0.76, 36.3], [-4.52, 2.24, 34.08], [-5.36, 0.75, 32.97], [-3.67, 0.78, 31.75], [-4.52, 5.22, 43.07], [-3.67, 3.73, 40.84], [-5.38, 3.73, 39.67], [-4.53, 5.22, 38.51], [-3.67, 3.73, 36.3], [-4.52, 5.22, 34.09], [-5.38, 3.73, 32.95], [-3.69, 3.73, 31.81], [-4.52, 8.19, 43.07], [-3.67, 6.7, 40.84], [-5.38, 6.7, 39.67], [-4.53, 8.19, 38.51], [-3.67, 6.7, 36.3], [-4.51, 8.21, 34.05], [-5.36, 6.71, 32.99], [-3.67, 6.68, 31.76], [-4.52, -0.72, 43.07], [-3.67, 9.68, 40.84], [-5.38, -2.21, 39.67], [-4.53, -0.73, 38.51], [-3.67, 9.67, 36.3], [-4.52, -0.74, 34.04], [-5.38, -2.21, 32.88], [-3.64, 9.68, 31.64]], "relaxed_positions_A": [[-3.44, 1.98, 7.33], [-3.43, 1.99, 9.23], [-3.43, 3.82, 10.29], [-5.02, 1.07, 10.29], [-1.85, 1.07, 10.3], [-1.71, 2.98, 11.65], [-5.15, 2.98, 11.65], [-6.87, 5.94, 11.65], [-6.86, 2.13, 13.0], [-5.28, 4.88, 13.0], [-8.45, 4.88, 13.0], [-6.86, 3.96, 14.06], [-3.43, 1.98, 14.59], [-6.86, 3.96, 15.97], [-3.43, 1.98, 16.49], [-3.43, 3.81, 17.55], [-5.02, 1.07, 17.55], [-1.85, 1.07, 17.55], [-1.72, 2.97, 18.91], [-5.15, 2.97, 18.91], [-6.86, 5.94, 18.91], [-6.86, 2.13, 20.27], [-5.28, 4.88, 20.27], [-8.45, 4.88, 20.27], [-6.86, 3.96, 21.32], [-3.43, 1.98, 21.85], [-6.86, 3.96, 23.23], [-3.43, 1.98, 23.75], [-3.38, 3.83, 24.79], [-4.93, 0.94, 24.78], [-1.8, 1.14, 24.89], [-1.75, 3.02, 26.32], [-5.1, 2.89, 26.02], [-6.88, 6.02, 26.04], [-6.9, 1.91, 27.23], [-5.24, 4.89, 27.33], [-8.59, 4.96, 27.28], [-6.94, 3.87, 27.77], [-7.07, 3.75, 29.79], [-6.87, 7.92, 7.33], [-6.86, -3.96, 9.23], [-6.86, -2.13, 10.29], [-8.45, -4.87, 10.29], [-5.28, 7.01, 10.3], [-5.15, -2.97, 11.65], [-8.58, -2.97, 11.65], [-0.0, 5.94, 11.65], [-10.29, -3.81, 13.0], [-8.71, -1.06, 13.0], [-1.59, 4.88, 13.0], [-10.29, -1.98, 14.06], [-6.86, -3.96, 14.59], [-10.29, -1.98, 15.97], [-6.86, -3.96, 16.49], [-6.86, -2.13, 17.55], [-8.45, 7.01, 17.55], [-5.28, 7.01, 17.55], [-5.15, -2.97, 18.91], [-8.58, -2.97, 18.91], [0.0, 5.94, 18.91], [0.0, 2.13, 20.27], [-8.71, -1.07, 20.27], [-1.59, 4.88, 20.27], [-10.29, -1.98, 21.32], [-6.86, -3.96, 21.85], [-10.29, -1.98, 23.23], [-6.86, -3.96, 23.75], [-6.92, -2.14, 24.9], [-8.51, 7.06, 24.77], [-5.24, 7.06, 24.77], [-5.13, 8.93, 26.23], [-8.67, -2.98, 26.26], [-0.09, 5.94, 26.27], [-10.4, -3.77, 27.75], [-8.84, -1.07, 27.57], [-1.58, 4.92, 27.78], [0.03, 3.91, 29.08], [-4.2, 2.09, 29.47], [-0.0, 7.92, 7.33], [-10.29, 1.99, 9.23], [-10.29, 3.82, 10.29], [-1.59, 7.01, 10.29], [-8.71, 1.07, 10.3], [-8.58, 2.98, 11.65], [-1.72, 8.92, 11.65], [-3.43, 0.0, 11.65], [-3.43, 8.07, 13.0], [-1.85, -1.06, 13.0], [-5.02, -1.06, 13.0], [-3.43, 9.91, 14.06], [0.0, 7.92, 14.59], [-3.43, 9.91, 15.97], [0.0, 7.92, 16.49], [0.0, 9.76, 17.55], [-1.59, 7.01, 17.55], [-8.71, 1.07, 17.55], [-8.58, 2.97, 18.91], [-1.72, 8.92, 18.91], [-3.43, 0.0, 18.91], [-3.43, 8.07, 20.27], [-1.85, -1.07, 20.27], [-5.02, -1.07, 20.27], [-3.43, 9.91, 21.32], [0.0, 7.92, 21.85], [-3.43, 9.91, 23.23], [0.0, 7.92, 23.75], [-0.08, 9.78, 24.75], [-1.64, 7.05, 24.84], [-8.79, 0.95, 24.78], [-8.67, 2.91, 26.02], [-1.72, 8.94, 26.23], [-3.35, -0.01, 26.26], [-3.42, 8.11, 27.6], [-1.84, 10.79, 27.73], [-4.92, -1.08, 27.58], [-3.39, 9.86, 28.93], [-6.97, -2.47, 29.51], [-1.81, 3.64, 42.52], [-0.96, 2.15, 40.29], [-2.67, 2.15, 39.12], [-1.82, 3.64, 37.96], [-0.96, 2.15, 35.75], [-1.81, 3.64, 33.48], [-2.66, 2.15, 32.3], [-0.91, 2.17, 31.08], [-1.81, 6.61, 42.52], [-0.96, 5.12, 40.29], [-2.67, 5.12, 39.12], [-1.82, 6.61, 37.96], [-0.96, 5.12, 35.75], [-1.8, 6.6, 33.49], [-2.67, 5.14, 32.34], [-0.97, 5.1, 31.11], [-1.81, 9.58, 42.52], [-0.96, 8.09, 40.29], [-2.67, 8.09, 39.12], [-1.82, 9.58, 37.96], [-0.96, 8.09, 35.75], [-1.82, 9.58, 33.53], [-2.67, 8.08, 32.35], [-0.96, 8.09, 31.2], [-1.81, 0.67, 42.52], [-0.96, 11.06, 40.29], [-2.67, -0.82, 39.12], [-1.82, 0.66, 37.96], [-0.96, 11.06, 35.75], [-1.8, 0.68, 33.48], [-2.65, -0.82, 32.38], [-0.98, 11.07, 31.17], [-9.53, -0.82, 42.52], [-8.68, -2.31, 40.29], [-0.1, 3.64, 39.12], [-9.54, -0.82, 37.96], [-8.68, -2.31, 35.75], [-9.54, -0.82, 33.49], [-0.13, 3.63, 32.33], [-8.69, -2.31, 31.16], [-9.53, 2.15, 42.52], [-8.68, 0.66, 40.29], [-0.1, 6.61, 39.12], [-9.54, 2.15, 37.96], [-8.68, 0.66, 35.75], [-9.55, 2.14, 33.53], [-0.1, 6.6, 32.32], [-8.69, 0.68, 31.2], [-9.53, 5.13, 42.52], [-8.68, 3.63, 40.29], [-0.1, 9.58, 39.12], [-9.54, 5.12, 37.96], [-8.68, 3.63, 35.75], [-9.55, 5.13, 33.53], [-0.16, 9.59, 32.38], [-8.75, 3.62, 31.33], [-9.53, -3.79, 42.52], [-8.68, 6.61, 40.29], [-0.1, 0.66, 39.12], [-9.54, -3.79, 37.96], [-8.68, 6.61, 35.75], [-9.54, -3.79, 33.5], [-0.1, 0.67, 32.32], [-8.68, 6.59, 31.21], [-6.96, 0.67, 42.52], [-6.1, -0.82, 40.29], [-7.82, -0.82, 39.12], [-6.96, 0.66, 37.96], [-6.1, -0.82, 35.75], [-6.95, 0.66, 33.5], [-7.82, -0.81, 32.31], [-6.12, -0.85, 31.14], [-6.96, 3.64, 42.52], [-6.1, 2.15, 40.29], [-7.82, 2.15, 39.12], [-6.96, 3.64, 37.96], [-6.1, 2.15, 35.75], [-6.96, 3.63, 33.55], [-7.83, 2.14, 32.37], [-6.08, 2.11, 31.2], [-6.96, 6.61, 42.52], [-6.1, 5.12, 40.29], [-7.82, 5.12, 39.12], [-6.96, 6.61, 37.96], [-6.1, 5.12, 35.75], [-6.96, 6.62, 33.54], [-7.83, 5.13, 32.39], [-6.09, 5.18, 31.34], [-6.96, -2.3, 42.52], [-6.1, 8.09, 40.29], [-7.82, -3.79, 39.12], [-6.96, -2.31, 37.96], [-6.1, 8.09, 35.75], [-6.97, -2.3, 33.5], [-7.82, -3.8, 32.34], [-6.1, 8.07, 31.2], [-4.38, 2.15, 42.52], [-3.53, 0.66, 40.29], [-5.25, 0.66, 39.12], [-4.39, 2.15, 37.96], [-3.53, 0.66, 35.75], [-4.37, 2.15, 33.5], [-5.21, 0.65, 32.34], [-3.52, 0.64, 31.17], [-4.38, 5.13, 42.52], [-3.53, 3.63, 40.29], [-5.25, 3.64, 39.12], [-4.39, 5.12, 37.96], [-3.53, 3.63, 35.75], [-4.37, 5.12, 33.53], [-5.23, 3.63, 32.35], [-3.52, 3.64, 31.17], [-4.38, 8.1, 42.52], [-3.53, 6.61, 40.29], [-5.25, 6.61, 39.12], [-4.39, 8.09, 37.96], [-3.53, 6.61, 35.75], [-4.38, 8.1, 33.53], [-5.2, 6.63, 32.41], [-3.53, 6.61, 31.2], [-4.38, -0.82, 42.52], [-3.53, 9.58, 40.29], [-5.25, -2.31, 39.12], [-4.39, -0.82, 37.96], [-3.53, 9.58, 35.75], [-4.39, -0.81, 33.52], [-5.26, -2.3, 32.34], [-3.51, 9.6, 31.26]], "largest_force_eV_per_A": 0.048}, "notes_on_the_results": {"known_limit": "The crystals have begun to react or mix, which the values include, where atoms have lost at least half of their shortest bonds to their own crystal and are bonded to the other: 2 S of Pd₃P₂S₈ (from P to Ti). Against measurements of liquid metals on crystals with a gap, this method's works of separation did worse than predicting no change. They are those of ideal, clean faces, and can be many times the measured ones, above all on diamond, SiC and nitrides. Where a line on other endings gives only their values, their warnings weren't printed. Such an ending may have a field, charge in its bands, next to no gap or rearranged atoms, as about half of those in a test of junctions did.", "warnings": ["The interface has rearranged, moving an atom of S in Pd₃P₂S₈ by 4.7 Å. The work includes that, and another search could end elsewhere."]}, "run_times": ["structure search with the learned potential PET-MAD and D3 (245 atoms): 522 s on 16 vCPUs (AMD EPYC).", "r²SCAN+rVV10 potentials and edges of a bulk crystal in our DFT code (13 atoms): 12 s on 16 vCPUs (Intel Xeon).", "HSE06 band edges of a bulk crystal in our DFT code (13 atoms): 12 s on 16 vCPUs (AMD EPYC).", "r²SCAN+rVV10 relaxation of a slab in our DFT code, 6 runs (117 to 245 atoms): 112 to 3,694 s each on 16 vCPUs (AMD EPYC, Intel Xeon).", "r²SCAN+rVV10 single point of a slab in our DFT code, 2 runs (245 atoms): 486 to 524 s each on 60 vCPUs (AMD EPYC).", "r²SCAN+rVV10 single point of a slab in our DFT code, 3 runs (117 to 128 atoms): 47 to 223 s each on 16 vCPUs (AMD EPYC, Intel Xeon)."]}